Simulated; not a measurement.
{"formula": "Y3RuIr2", "space_group": "P-3m1", "property": "Bader charges", "method": {"name": "r²SCAN, with Bader's analysis of the density", "program": "our DFT code", "known_error": "In our tests on over 100 crystals, our DFT code's and VASP's mean charges of an element differed by 0.01 e in the median, and by about 0.3 e at most, in perchlorates, where our DFT code's match a calculation with all the electrons."}, "notes": ["A Bader charge is not an oxidation state: in a salt it's usually smaller, and in an alloy it also counts how the atoms share the space.", "Our own script averages the atoms' charges, and gives any maximum of the density on a bond between two like atoms of a non-metal or metalloid to those atoms.", "Electrons between the atoms, as in an electride, count as an atom's unless the density has a maximum there.", "The values leave out spin–orbit coupling."], "values": {"mean_charges_e": {"Y": 1.64, "Ru": -1.24, "Ir": -1.83}, "mean_basin_volumes_Å3": {"Y": 13.8, "Ru": 23.5, "Ir": 26.8}}, "structure": {"cell": {"a": 4.816, "c": 5.901}, "sites": [["Y", "1a", 0, 0, 0], ["Y", "2d", "1/3", "2/3", 0.3337], ["Ru", "1b", 0, 0, 0.5], ["Ir", "2d", "1/3", "2/3", 0.8302]], "relaxed_in": "r²SCAN", "starting_structure": "a guess, made by putting other elements into another crystal's structure, and relaxing or resizing it with learned potentials"}, "ground_state": {"method": "r²SCAN", "program": "our DFT code", "energy_above_hull_meV_per_atom": 21, "magnetic_order": "none"}, "run_times": {"this_property": ["Our DFT code, r²SCAN single point with Bader charges (6 atoms, 900 k-points): 15 s on 4 vCPUs (AMD EPYC)."]}}